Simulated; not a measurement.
{"series": "Pairs of an interstitial H with a defect on a site of Se in zinc-blende ZnSe, at the charge 0", "what_changes": "the partner", "about": "These values are gathered from the members' own records, and the series may have further members that aren't given here. A pair of members is compared in the methods that have both. The methods disagree on it if two put it in opposite orders, each by more than any stated margin, and it's otherwise too close to tell if one is within that margin. Signs are counted likewise. A percentage is null where the mean size is within the margin. Agreement between methods doesn't show that they're right.", "quantities": [{"quantity": "the relaxation volume, in Å³", "methods_and_checks": ["Plane-wave PAW DFT, from supercells' stresses, with each method on its own lattice. Against measurements, and as a share of their mean size, HSE06 missed the volumes of 12 dopants in Si, Ge, GaAs and diamond by 20% on average, the pressure shifts of 16 levels in Si, Ge, GaAs and InP by 19%, and the traceless dipoles of 6 defects in Si and diamond by 26%, with every clear sign right. Most of those levels' shifts are largely the band's own. No other host was checked, and so no oxide or nitride."], "members": [{"member": "Cl on a site of Se", "HSE06": 5.3, "DD-r²SCAN": 4.7, "r²SCAN": 4.6}, {"member": "N on a site of Se", "HSE06": -11.1, "DD-r²SCAN": -11.4, "r²SCAN": -11.5}], "agreement": {"margin": 0.7, "all methods": {"on_each_member's_sign": {"agree": 2, "disagree": 0}, "on_each_pair's_order": {"agree": 1, "disagree": 0}}, "DD-r²SCAN against HSE06": {"on_each_member's_sign": {"agree": 2, "disagree": 0}, "on_each_pair's_order": {"agree": 1, "disagree": 0}, "mean_difference": -0.45, "mean_absolute_difference_as_percent_of_the_mean_size": 5.5, "mean_absolute_difference_in_changes_between_members_as_percent_of_their_mean_size": 1.8}, "r²SCAN against HSE06": {"on_each_member's_sign": {"agree": 2, "disagree": 0}, "on_each_pair's_order": {"agree": 1, "disagree": 0}, "mean_difference": -0.55, "mean_absolute_difference_as_percent_of_the_mean_size": 6.7, "mean_absolute_difference_in_changes_between_members_as_percent_of_their_mean_size": 1.8}}}]}